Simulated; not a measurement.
{"formula": "Ti5GeSb3", "space_group": "P6_3/mcm", "property": "plasma frequency and Fermi velocity", "method": {"name": "r²SCAN", "program": "The DFT code and BoltzTraP2 26.3.1", "known_error": "In our tests on 28 metals, its plasma frequencies missed the measured ones by 13% in the median and were mostly too high, most of all in the magnets Fe and FeSn, at 1.7 and 2.6 times the measured."}, "notes": ["BoltzTraP2 interpolated the bands from 2400 irreducible k-points. The sums over the Fermi surface are at 300 K, without spin–orbit coupling. The plasma frequency is Drude's, unscreened. All electrons are taken to have one mean free path λ, which isn't calculated. Correlations that make electrons heavier are left out."], "structure": {"cell": {"a": 8.216, "c": 5.517}, "sites": [["Ti", "4d", "1/3", "2/3", 0], ["Ti", "6g", 0.2655, 0, 0.25], ["Ge", "2b", 0, 0, 0], ["Sb", "6g", 0.6062, 0, 0.25]], "relaxed_in": "r²SCAN", "starting_structure": "a guess, made by putting other elements into another crystal's structure, and relaxing or resizing it with learned potentials"}, "values": {"plasma_frequency_eV": 2.33, "rms_fermi_velocity_1e5_m_per_s": 2.48, "resistivity_times_mean_free_path_1e-16_ohm_m2": 24.8, "lowest_plasma_frequency_eV": 2.13, "highest_plasma_frequency_eV": 2.7, "resistivity_times_mean_free_path_along_best_axis_1e-16_ohm_m2": 18.9, "resistivity_times_mean_free_path_along_worst_axis_1e-16_ohm_m2": 29.4}, "ground_state": {"method": "r²SCAN", "program": "dft", "energy_above_hull_meV_per_atom": 0, "magnetic_order": "none"}, "notes_on_the_results": {"notes": ["The plasma frequency is 2.13 eV in the ab plane and 2.70 along c, with a root mean square of 2.33. On their own k-mesh, these sums have 0.61 states per eV and atom at the Fermi level.", "The resistivity times λ is 29.4 × 10⁻¹⁶ Ω m² in the ab plane and 18.9 along c, with a harmonic mean of 24.8."]}, "run_times": {"this_property": ["r²SCAN single point with band energies, 12 runs (18 atoms, 175 k-points): from 8 s (bands at 35 k-points) to 2.1 min (bands at 1,200 k-points) on 16 vCPUs, summing to 9.2 min.", "BoltzTraP2, band interpolation and Boltzmann transport, 6 runs (18 atoms): from 2 s (10 bands, 35 irreducible k-points) to 53 s (11 bands, 2,400 irreducible k-points) on 4 vCPUs (Intel Xeon), summing to 75 s.", "Together these used 2.5 vCPU-hours."]}}